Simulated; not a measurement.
{"material": "Cmcm HfGe₂(010) on Pnma La₂TiO₅(001)", "family": "metals on semiconductors and insulators", "design": {"substrate": "La2TiO5", "film": "HfGe2", "fit": 1}, "method": "One abrupt interface between two stoichiometric slabs in vacuum, at 0 K, with the film strained to the substrate. Indices are on the axes of each space group's standard setting. Each crystal was relaxed beforehand in r²SCAN+rVV10 in VASP. The learned potential PET-MAD ranked its faces and endings, and with D3 chose the arrangement, and but for magnetic metals and some other magnets set the film's thinning and inner displacements and each slab's far face, which DFT holds as they are. r²SCAN+rVV10 in our DFT code (PAW, 480 eV, dipole correction) relaxed up to 6 Å on each side of the interface, and the same atoms of each slab alone, for up to three pairs of endings. The values are those of the pair with the highest work of separation less the cost of its two cuts, which is the potential's less what the bare slabs gain in DFT. Band edges are those of the unstrained bulk crystals in HSE06, plus any spin–orbit shift from r²SCAN in VASP, lined up by the atoms' potentials in each slab's middle, and followed to the interface along any field there.", "check_against_measurements": {"summary": "The barriers were compared with published measurements on 249 pairs, whatever face was measured and with a pair's two barriers related by its measured gap, and were 0.45 eV off for electrons and 0.53 for holes (root mean square), with the largest misses on wide gaps. Their differences between two substrates under one metal beat predicting none, though for electrons only narrowly without the gaps of over 5 eV, but those between two metals on one substrate didn't: they were 0.44 eV off against 0.38, though 70% of those measured at 0.2 eV or more had the right sign. The works were compared with those of 62 pairs, mostly from liquid drops on ceramics or glass and then raised by 28% (the median by which the solid metals' calculated surface energies exceed their liquids' measured surface tensions), and were 0.76 J/m² too high on average, most of all on nitrides, SiC and diamond, and their differences were worse than predicting none (1.04 against 0.54 J/m²). The dipole is unchecked. Where two metals' barriers were calculated to differ by 0.65 eV or more, the measured difference was typically a third of that, so a ranking of metals is the calculation's, and may not hold in real contacts. The 25 electron barriers that were calculated at 0.6 eV or less, with 1.5 eV or more for holes, were 0.5 eV too low on average. About a fifth of the library was added after this comparison: most of its magnets, ordered alloys and semimetals, every crystal of over 24 atoms, and those with Pr, Nd or a noble gas. Eleven electron barriers with those metals, seven of them Cr's, were then 0.77 eV off, or 0.43 without Cr on BN, which was 2.2 eV too low. Three more were stopped unfinished.", "properties": {"electron barrier": {"bar": "missed, with an error in a change of substrate of 0.63 eV, against a bar of 0.40 and 1.31 for predicting no change", "least_change_taken_as_resolved": "0.65 eV"}, "hole barrier": {"bar": "missed, with an error in a change of substrate of 0.80 eV, against a bar of 0.40 and 1.71 for predicting no change", "least_change_taken_as_resolved": "0.8 eV"}}, "failed": {"a barrier's change between two metals on one substrate": "an error of 0.44 eV, against a bar of 0.40 and 0.38 for predicting no change", "work of separation": "an error in a change of 1.04 J/m², against a bar of 0.45 and 0.54 for predicting no change"}}, "known_limit": "Against measurements of liquid metals on crystals with a gap, this method's works of separation did worse than predicting no change. They are those of ideal, clean faces, and can be many times the measured ones, above all on diamond, SiC and nitrides.", "warnings": ["Only those faces of La₂TiO₅ that have small cells were tried, so it may have one of lower energy.", "Nothing tests how far the two crystals would react in time, or whether this interface could be grown. Other faces, endings or oxygen contents can give very different values."], "caution": "Some of these results are doubtful; see the notes after them.", "substrate": {"formula": "La2TiO5", "space_group": "Pnma", "lattice_lengths_A": [10.996, 3.919, 11.378], "face": "(001)", "cells_in_the_ending": 1, "outer_planes_before_relaxing": "O, La at 0.3 Å, TiO₂ at 1.0 Å, O at 1.5 Å", "on_the_relaxed_bare_face": "each element's outermost atom lies at a depth of 0.0 Å for O, 0.2 Å for La and 0.9 Å for Ti", "hse06_gap_eV": 5.09, "r2scan_rvv10_gap_without_spin_orbit_coupling_eV": 3.82, "spin_orbit_coupling_included": true, "bare_ionisation_energy_eV": 6.11, "bare_electron_affinity_eV": 1.01}, "film": {"formula": "HfGe2", "space_group": "Cmcm", "lattice_lengths_A": [3.78, 14.938, 3.733], "face": "(010)", "cells_in_the_ending": 1, "outer_planes_before_relaxing": "Hf, Ge at 0.7 Å, Ge at 2.5 Å", "on_the_relaxed_bare_face": "each element's outermost atom lies at a depth of 0.0 Å for Ge and 0.2 Å for Hf", "note": "The lattice lengths are the unstrained crystal's, and the bare levels the strained film's.", "bare_work_function_eV": 3.77}, "fit": "3 cells of HfGe₂(010) on 1 of La₂TiO₅(001), with [100] along [010], in 43.1 Å² and 100 atoms; the film is strained by +3.7% and −1.8% in the plane and −0.7% along its normal", "values": {"electron_barrier_eV": 0.95, "hole_barrier_eV": 4.14, "work_of_separation_J_per_m2": 2.36, "shortest_distance_across_A": 2.0, "interface_dipole_eV": 1.8}, "standard_errors": {}, "definitions": {"electron_barrier_eV": "The substrate's conduction edge less the Fermi level.", "hole_barrier_eV": "The Fermi level less the substrate's valence edge.", "work_of_separation_J_per_m2": "The energy to part the interface into two relaxed slabs, with the film still strained.", "shortest_distance_across_A": "The shortest distance between an atom of the substrate and one of the film.", "interface_dipole_eV": "How far joining raises the film's levels against the substrate's, from where a common vacuum level puts them."}, "search": ["the learned potential PET-MAD, with D3's dispersion, relaxed 48 placings of 6 pairs of endings, and has a work of separation of 2.21 J/m² for this one", "La₂TiO₅ ends, before relaxing and in one cell of its face, in O, La at 0.3 Å, TiO₂ at 1.0 Å, O at 1.5 Å", "HfGe₂ ends, before relaxing and in one cell of its face, in Hf, Ge at 0.7 Å, Ge at 2.5 Å"], "other_endings": ["in the same DFT with La₂TiO₅ ending in O, La at 0.5 Å, O at 0.8 Å, TiO at 2.6 Å (the cut goes through a plane of TiO₂, and leaves it partly filled, with O), which ranks 1.00 J/m² behind: electron barrier 0.67 eV, hole barrier 4.43 eV, dipole +2.53 eV and work of separation 1.46 J/m², with a bare ionisation energy of 5.66 eV for La₂TiO₅ and Hf–O nearest across (its joined cell's furthest atom, of Ge, moved 1.19 Å)", "in the same DFT with HfGe₂ ending in Ge₂, Hf at 2.2 Å, Ge at 2.9 Å, which ranks 1.29 J/m² behind: electron barrier 1.93 eV, hole barrier 3.17 eV, dipole +2.20 eV and work of separation 1.04 J/m², with a bare work function of 5.15 eV for HfGe₂ and Ge–O nearest across (its joined cell's furthest atom, of Ge, moved 0.47 Å)"], "bonding": "shortest distance across 2.00 Å (Hf–O, the film's atom first); contacts within 1.17 times their covalent radii and 0.7 Å of both atoms' shortest: Hf–O 7.0 per nm² at 2.00–2.20 Å, Ge–La 7.0 per nm² at 2.95–3.73 Å, Ge–Ti 4.6 per nm² at 3.05–3.11 Å", "structure": {"cell_A": [[3.919, 0.0, 0.0], [0.0, 10.996, 0.0], [0.0, 0.0, 50.4]], "symbols": "O La O O Ti O La O O La O Ti O O La O O La O O Ti O La O O La O Ti O O La O O La O O Ti O La O O La O Ti O O La O O La O O Ti O La O O La O Ti O O La O Ge Ge Hf Ge Ge Hf Ge Ge Hf Ge Ge Hf Ge Ge Hf Ge Ge Hf Ge Ge Hf Ge Ge Hf Ge Ge Hf Ge Ge Hf Ge Ge Hf Ge Ge Hf", "substrate_atoms": 64, "positions_from_the_learned_potential_A": [[2.94, 2.51, 7.27], [0.98, 3.83, 7.49], [2.94, 5.24, 8.13], [2.95, 8.78, 7.84], [0.97, 8.96, 8.26], [0.98, 10.55, 8.97], [2.94, 1.13, 9.17], [0.98, 2.5, 9.4], [0.98, 7.91, 9.7], [2.94, 6.41, 10.0], [0.98, 5.17, 10.79], [0.99, 3.42, 11.07], [2.94, 2.94, 11.09], [2.94, 10.93, 11.34], [0.98, 9.54, 11.76], [2.94, 8.01, 12.08], [0.98, 3.0, 12.86], [2.94, 1.49, 13.17], [0.98, 0.09, 13.63], [0.98, 8.11, 13.89], [2.94, 7.63, 13.92], [2.94, 5.91, 14.4], [0.98, 4.45, 14.91], [2.94, 3.09, 15.07], [2.94, 8.59, 15.55], [0.98, 9.94, 15.72], [2.94, 0.41, 16.22], [2.94, 2.13, 16.7], [0.98, 2.61, 16.74], [0.98, 5.59, 16.99], [2.94, 6.99, 17.46], [0.98, 8.5, 17.77], [2.94, 2.49, 18.55], [0.98, 4.0, 18.85], [2.94, 5.41, 19.32], [2.94, 8.38, 19.57], [0.98, 8.87, 19.61], [0.98, 10.59, 20.09], [2.94, 1.05, 20.6], [0.98, 2.41, 20.76], [0.98, 7.91, 21.24], [2.94, 6.55, 21.41], [0.98, 5.09, 21.91], [0.98, 3.37, 22.39], [2.94, 2.88, 22.43], [2.94, 10.9, 22.68], [0.98, 9.5, 23.15], [2.94, 7.99, 23.46], [0.98, 3.07, 24.31], [2.94, 1.45, 24.57], [0.98, 0.08, 24.93], [0.97, 8.03, 25.23], [3.03, 7.66, 25.26], [2.95, 5.99, 26.02], [0.98, 4.39, 26.32], [2.94, 3.21, 26.77], [2.93, 8.74, 26.79], [0.97, 10.09, 27.13], [2.94, 0.56, 26.98], [2.94, 1.88, 28.16], [0.98, 2.06, 28.46], [0.97, 5.39, 28.7], [2.93, 6.98, 28.39], [0.97, 8.28, 28.82], [2.93, 1.46, 43.05], [0.96, 3.29, 43.13], [2.93, 3.29, 40.79], [0.97, 1.46, 40.49], [0.98, 3.29, 38.57], [2.94, 1.46, 37.9], [0.97, 1.46, 35.77], [2.94, 3.29, 35.75], [0.98, 3.22, 33.59], [2.94, 1.3, 32.65], [2.94, 3.32, 31.03], [0.98, 1.45, 30.56], [2.93, 5.13, 43.05], [0.96, 6.96, 43.13], [2.93, 6.96, 40.79], [0.97, 5.12, 40.49], [0.98, 6.96, 38.57], [2.94, 5.12, 37.9], [0.97, 5.12, 35.77], [2.94, 6.96, 35.75], [0.98, 6.99, 33.65], [2.94, 5.07, 33.03], [2.93, 6.97, 31.33], [0.97, 5.13, 30.68], [2.93, 8.79, 43.05], [0.96, 10.62, 43.13], [2.93, 10.62, 40.79], [0.97, 8.79, 40.49], [0.98, 10.62, 38.57], [2.94, 8.79, 37.9], [0.97, 8.79, 35.77], [2.94, 10.62, 35.75], [0.98, 10.65, 33.67], [2.94, 8.97, 32.82], [2.94, 10.71, 30.09], [0.98, 8.93, 30.74]], "relaxed_positions_A": [[2.94, 2.51, 7.27], [0.98, 3.83, 7.49], [2.94, 5.24, 8.13], [2.95, 8.78, 7.84], [0.97, 8.96, 8.26], [0.98, 10.55, 8.97], [2.94, 1.13, 9.17], [0.98, 2.5, 9.4], [0.98, 7.91, 9.7], [2.94, 6.41, 10.0], [0.98, 5.17, 10.79], [0.99, 3.42, 11.07], [2.94, 2.94, 11.09], [2.94, 10.93, 11.34], [0.98, 9.54, 11.76], [2.94, 8.01, 12.08], [0.98, 3.0, 12.86], [2.94, 1.49, 13.17], [0.98, 0.09, 13.63], [0.98, 8.11, 13.89], [2.94, 7.63, 13.92], [2.94, 5.91, 14.4], [0.98, 4.45, 14.91], [2.94, 3.09, 15.07], [2.94, 8.59, 15.55], [0.98, 9.94, 15.72], [2.94, 0.41, 16.22], [2.94, 2.13, 16.7], [0.98, 2.61, 16.74], [0.98, 5.59, 16.99], [2.94, 6.99, 17.46], [0.98, 8.5, 17.77], [2.94, 2.49, 18.55], [0.98, 4.0, 18.85], [2.94, 5.41, 19.32], [2.94, 8.38, 19.57], [0.98, 8.87, 19.61], [0.98, 10.59, 20.09], [2.94, 1.05, 20.6], [0.98, 2.41, 20.76], [0.98, 7.91, 21.24], [2.94, 6.55, 21.41], [0.98, 5.09, 21.91], [0.98, 3.37, 22.39], [2.94, 2.88, 22.43], [2.94, 10.9, 22.68], [0.98, 9.5, 23.15], [2.94, 7.99, 23.46], [0.98, 3.07, 24.3], [2.94, 1.45, 24.61], [0.98, 0.08, 24.93], [0.98, 7.93, 25.21], [3.04, 7.61, 25.26], [2.96, 5.94, 26.04], [0.99, 4.38, 26.37], [2.95, 3.16, 26.74], [2.93, 8.75, 26.72], [0.98, 10.07, 27.14], [2.94, 0.52, 27.06], [2.94, 1.89, 28.2], [0.98, 2.06, 28.45], [0.97, 5.39, 28.68], [2.93, 7.01, 28.39], [0.97, 8.27, 28.77], [2.92, 1.48, 43.1], [0.96, 3.3, 43.19], [2.93, 3.3, 40.85], [0.97, 1.47, 40.55], [0.97, 3.31, 38.63], [2.93, 1.47, 37.96], [0.97, 1.47, 35.83], [2.93, 3.3, 35.8], [0.97, 3.24, 33.64], [2.93, 1.37, 32.72], [2.93, 3.3, 30.97], [0.97, 1.43, 30.57], [2.92, 5.14, 43.1], [0.96, 6.97, 43.19], [2.93, 6.97, 40.85], [0.97, 5.14, 40.55], [0.97, 6.97, 38.63], [2.93, 5.14, 37.96], [0.97, 5.14, 35.83], [2.93, 6.97, 35.8], [0.97, 6.99, 33.68], [2.93, 5.07, 33.06], [2.93, 6.95, 31.35], [0.97, 5.1, 30.66], [2.92, 8.81, 43.1], [0.96, 10.64, 43.19], [2.93, 10.64, 40.85], [0.97, 8.8, 40.55], [0.97, 10.64, 38.63], [2.93, 8.8, 37.96], [0.97, 8.8, 35.83], [2.93, 10.64, 35.8], [0.97, 10.67, 33.69], [2.93, 8.96, 32.87], [2.93, 10.65, 30.26], [0.97, 8.89, 30.75]], "largest_force_eV_per_A": 0.01}, "notes_on_the_results": {"warnings": ["The slab of La₂TiO₅ carries a field, by which its levels are put 0.19 eV lower at the interface than in its middle. The values are less sure for that."]}, "run_times": ["structure search with the learned potential PET-MAD and D3 (100 atoms): 287 s on 16 vCPUs (AMD EPYC).", "r²SCAN+rVV10 potentials and edges of a bulk crystal in our DFT code (32 atoms): 9 s on 16 vCPUs (AMD EPYC).", "HSE06 band edges of a bulk crystal in our DFT code (32 atoms): 17 s on 60 vCPUs (AMD EPYC).", "r²SCAN+rVV10 relaxation of a slab in our DFT code, 7 runs (36 to 100 atoms): 90 to 2,474 s each on 16 vCPUs (Intel Xeon).", "r²SCAN+rVV10 single point of a slab in our DFT code, 7 runs (36 to 100 atoms): 89 to 1,214 s each on 16 vCPUs (Intel Xeon)."]}